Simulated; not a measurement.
{"reaction": "MoO2Br2 + Si(OH)(NH2)3 → MoO(OSi(NH2)3)(OH)Br2", "site": "Si(OH)(NH2)3 stands for a silanol on nitride. The surface is silicon nitride.", "what": "Addition across Mo=O. It breaks H–O, and makes Mo–O and H–O.", "about": "In area-selective deposition, unwanted growth often starts at a few sites or flaws of the surface that should stay bare. This is one first reaction at such a site, of a precursor, a fragment of one, an inhibitor, a co-reactant or a by-product. The second reactant is a small molecule that stands for one site of a surface, and its other groups only cap the bonds that would go on into the solid. It's free in the gas, so it lacks the solid's stiffness, crowding and neighbouring sites, and a cap that bends round and binds can set a value or a trend. Each molecule is taken as a monomer, though some dimerise, as many of Al's do. The entropies and rates are those of two free molecules, so they don't give a chance of sticking to a surface. The reaction was listed by rule, so the same pair may react faster in another way, and its molecules may never have been made. A complex may be held by a cap, and needn't be the lowest. Formulas show which atoms were joined at the start, and no multiple bonds.", "method": {"program": "PySCF 2.15.1, in Gaussian basis sets with density fitting. Elements beyond Kr have scalar-relativistic core potentials, and lighter ones no relativity.", "search": "The learned potential OrbMol-v2 searched each molecule's shapes, conformers and spins. It sought the path from random guesses with the bonds half made, and by drawing the free molecules together, and followed each saddle down on both sides. Isomers of one complex are taken to interconvert freely.", "structures": "The lowest few forms of each molecule and the lowest path's saddles were relaxed in ωB97X-D3(BJ), in def2-TZVP with def2-SVP on C and H. So were that path's intermediates, and the reactants' complex and the deepest one where the potential binds them by over 34 kJ/mol, in one whole spin. That functional also gave the harmonic vibrations (by finite differences), the dipoles, the Mayer bond orders and the Hirshfeld charges, whose free atoms are spherical, spin-restricted Hartree–Fock ones.", "energies": "Single points on those structures in def2-TZVPD, with no counterpoise correction. ωB97M-V is the main method, and each molecule has the spin that is lowest in it. Open shells are unrestricted, and so is a singlet saddle, pair's complex or molecule with a partly filled d shell, where ωB97X-D3(BJ) finds that lower. Those states were tested for stability only in that functional, from which the others start. The d⁰ molecules of Cr, Ru and Os were tested too, unless a doubt says otherwise, but are taken as open shells only where all four functionals prefer that by 8 kJ/mol or more, since exact exchange favours it. Other singlet molecules are restricted and untested. r²SCAN has no exact exchange, and usually puts barriers too low. Spin–orbit coupling is left out, but for the levels of free O, OH and halogen atoms, which are from separate first-order PBE0 runs in our DFT code.", "thermal_terms": "Ideal gases at 1 bar, of rigid rotors with unscaled harmonic vibrations, each in one conformer. The entropy of modes under about 100 cm⁻¹ is damped by Grimme's formula. All the methods share these terms.", "rates": "Transition-state theory from the free reactants over each saddle, with Eckart's tunnelling. That is in series with their meeting, as hard spheres 5 Å across, and with the products' parting, by detailed balance with such a meeting (or for a single product, with its falling apart at kT/h). They're forward rates, in the limit of high pressure, with any complex in a steady state. An error of 10 kJ/mol changes one eightfold at 300 °C. The shared entropies' error can be tenfold too, and isn't in the spread."}, "known_errors": ["Against measurements on small molecules, ωB97M-V missed three of our five marks. Its reaction enthalpies are off by 7 kJ/mol on average (8%) in 27 cases with no transition metal, which passed, and by 20 (24%) in 14 with one, which missed. Its 16 rates of abstraction are off threefold on average, which passed. Its 12 other rates are off twentyfold, and their changes between like cases by 106%, which missed. The worst are its only two of transition metals: Ti(NMe2)4 with NH3 is ten million times too slow, for no known reason, and Fe(CO)4 with H2, which changes spin, 20,000 times too fast. Its 20 activation energies are off by 7 kJ/mol (42%), which missed. In that order CCSD(T), which lacks that Ti case, is off by 6%, 16%, elevenfold, eightfold and 21%. Four more cases have no calculated rate. Nearly all the rates are of silanes and germanes, and none is of Mo, W, Ru, Rh or Ir, nor of an exchange between centres, a silylation, an addition to an oxo or a transfer of O.", "In 47 random cases with a rate, most of them small, a separate search from other random starts gave one over ten times higher in 1 (2%), by 300,000 times, and over ten times lower in 2.", "DFT refines only the potential's lowest saddle for a stage, unless that fails. ", "No site's model was checked against a measurement on a surface. So a small difference between two sites may be chance."], "molecules": {"MoO2Br2": {"spin": "singlet", "charges_e": ["Mo +0.83"], "dipole_D": 1.25, "symmetry_number": 2}, "Si(OH)(NH2)3": {"spin": "singlet", "reacting_bonds": ["H–O 0.96 Å, order 0.94"], "dipole_D": 1.44, "symmetry_number": 1}, "MoO(OSi(NH2)3)(OH)Br2": {"spin": "singlet", "reacting_bonds": ["Mo–O 1.86 Å, order 1.02", "H–O 0.96 Å, order 0.92"], "charges_e": ["Mo +0.87"], "dipole_D": 5.99, "symmetry_number": 1}}, "the_parted_bond_in_the_product": "H–O 4.08 Å, order 0.00", "reaction_enthalpy_at_298_K_kJ_mol": {"ωB97M-V": -52.6, "PW6B95-D3(BJ)": -54.4, "PBE0-D3(BJ)": -53.1, "r²SCAN-D4": -55.7, "range": "3.1 kJ/mol, 6% of their mean size", "signs": "agree"}, "of_which_zero_point_kJ_mol": 6.6, "reaction_entropy_at_298_K_J_mol_K": -197.0, "ωB97M-V_reaction_free_energy_at_1_bar_kJ_mol": {"100 °C": 21.6, "200 °C": 42.1, "300 °C": 62.6, "400 °C": 82.9}, "paths": [{"whole_spin": "singlet", "tries": 224, "path": "The lowest that one search found. A lower one may exist.", "another_search": "Those tries were in two searches, and the other's path is 2.7 powers of ten slower at 300 °C in ωB97M-V.", "stages": [{"saddle_between": "the reactants' complex and the product, by descents on the potential, whose saddle is like this one", "imaginary_mode_cm-1": "1028i", "enthalpy_over_the_free_reactants_at_298_K_kJ_mol": {"ωB97M-V": 8.8, "PW6B95-D3(BJ)": 9.9, "PBE0-D3(BJ)": 7.6, "r²SCAN-D4": 3.8, "range": "6.1 kJ/mol, of values near zero", "signs": "agree"}, "of_which_zero_point_kJ_mol": 0.5, "entropy_at_298_K_J_mol_K": -213.2, "parting": ["H–O 1.31 Å, order 0.30"], "forming": ["Mo–O 2.31 Å, order 0.41", "H–O 1.14 Å, order 0.60"], "other_bonds_between_the_two": ["Mo–N 2.20 Å, order 0.62"], "charge_on_the_first_reactants_atoms_e": -0.06, "structure_Å": "Mo 0.00 0.00 0.00; Br 1.22 1.90 -1.07; Br -0.25 -2.15 1.22; O -0.62 -0.57 -1.42; O -1.27 0.94 0.80; N 2.10 -0.53 0.38; H 2.23 -1.53 0.51; H 2.74 -0.19 -0.33; Si 2.22 0.39 1.97; N 2.61 -0.62 3.27; H 3.55 -0.91 3.49; H 1.90 -1.11 3.78; N 3.50 1.49 1.73; H 3.45 2.14 0.96; H 3.91 1.92 2.54; O 0.69 0.87 2.02; H -0.53 1.15 1.65"}], "lowest_complexes_found": [{"what": "the reactants' complex", "enthalpy_over_the_free_reactants_at_298_K_kJ_mol": {"ωB97M-V": -79.6, "PW6B95-D3(BJ)": -77.0, "PBE0-D3(BJ)": -82.3, "r²SCAN-D4": -78.5, "range": "5.3 kJ/mol, 7% of their mean size", "signs": "agree"}, "entropy_at_298_K_J_mol_K": -192.6, "parting": ["H–O 0.97 Å, order 0.92"], "forming": ["Mo–O 3.82 Å, order 0.00", "H–O 2.04 Å, order 0.03"], "other_bonds_between_the_two": ["Mo–N 2.26 Å, order 0.51"], "charge_on_the_first_reactants_atoms_e": -0.22}]}], "rates": {"°C": [100, 200, 300, 400], "log10_rate_constant_cm3_per_molecule_and_s": {"ωB97M-V": [-18.6, -18.3, -18.1, -17.9], "PW6B95-D3(BJ)": [-18.7, -18.4, -18.2, -18.0], "PBE0-D3(BJ)": [-18.4, -18.2, -18.0, -17.8], "r²SCAN-D4": [-17.9, -17.8, -17.7, -17.6], "range": [0.8, 0.6, 0.5, 0.4]}, "ωB97M-V_log10_chance_per_collision": [-9.0, -8.8, -8.6, -8.5], "ωB97M-V_limited_at_300_°C_by": "a saddle", "ωB97M-V_tunnelling_factor_at_the_highest_saddle": [1.9, 1.5, 1.3, 1.2]}, "doubts": ["Some of these results are doubtful; see the notes after them."], "notes_on_the_results": {"doubts": ["In the product the new group has bent back and binds the metal again (Mo–N 2.50 Å, order 0.30), which lowers its enthalpy and entropy. A surface may not allow that, unless it's by a neighbouring group of the site itself.", "The highest saddle is also held by another of the model's groups (Mo–N 2.20 Å, order 0.62). Unless that is a neighbouring group of the site itself, a surface may not offer it, so the saddle may lie too low.", "On the potential the singlet saddle's descent towards the products stops in a strained form, about 37 kJ/mol over them. The way between the two wasn't sought, so the barrier may be higher."]}, "run_times": ["search over shapes, conformers and spins, with the learned potential OrbMol-v2, 3 runs (5 to 17 atoms): 17 to 95 s each on 4 vCPUs (AMD EPYC, Intel Xeon).", "ωB97X-D3(BJ) relaxations and vibrations, and single points in four functionals, in PySCF, 2 runs (5 to 12 atoms): 212 to 280 s each on 8 vCPUs (AMD EPYC).", "ωB97X-D3(BJ) relaxations and vibrations, and single points in four functionals, in PySCF (17 atoms): 5,181 s on 16 vCPUs (AMD EPYC).", "search for a reaction's path, with the learned potential OrbMol-v2, 2 runs (17 atoms): 436 to 616 s each on 16 vCPUs (AMD EPYC).", "ωB97X-D3(BJ) saddle search and vibrations, and single points in four functionals, in PySCF, 2 runs (17 atoms): 2,009 to 3,510 s each on 16 vCPUs (AMD EPYC).", "ωB97X-V saddle search and vibrations, and single points in four functionals, in PySCF (17 atoms): 1,881 s on 32 vCPUs (AMD EPYC).", "ωB97X-D3(BJ) relaxation of a complex, its vibrations, and single points in four functionals, in PySCF, 2 runs (17 atoms): 2,687 to 2,930 s each on 16 vCPUs (AMD EPYC)."]}